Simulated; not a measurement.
{"formula": "Ba7Ge3N2", "space_group": "Cmmm", "property": "orbital make-up of the electronic states", "method": {"name": "r²SCAN, with Löwdin's projections of the states", "program": "our DFT code", "known_error": "In our tests on 61 crystals, our DFT code and VASP agreed within 0.05 eV on a centre and 1 point on a share nine times in ten, but another choice of orbitals often changes a share by 10 to 60% of itself, and typically moves a centre by 0.1 eV, or by 0.3 for an early metal's d and 0.7 for a metal's p."}, "notes": ["Our DFT code projects the states on free atoms' orbitals, made orthogonal by Löwdin's method, and our own script averages over energy, so counts and shares are approximate.", "A shell's centre is the mean energy of the middle 80% of its filled states, over all its element's atoms, and its marks are the means around their 10% and 90% points. Its count includes its share of the bonds, so a formally empty shell has one too.", "What a shell has below the lowest energy that is counted, as in the 2s bands of N, O and F, is left out, so its count can be short.", "Energies are from the Fermi level, and states are counted down to −12 eV, or −17 for Ba 5p and Ge 4s. A shell may have gaps between its marks, so its centre is a mean and needn't be a level. Weight in a distant band can pull a mark far out, and the centre too.", "Densities of states are of both spins, and are converged to about 5%, except beside narrow peaks and in dips. Those at the Fermi level are averaged over about 0.1 eV, so beside a steep edge they take in its tail.", "The rest of the states lies in shells that aren't named, such as most elements' outer s, or in no orbital, as between the atoms. Most metals' empty p shells aren't projected on, so their neighbours' counts and shares take in part of that weight.", "The empty d shell of Ba is projected on for the shares, and not for the counts.", "The d shell of Ba is wide enough to take in part of the neighbours' states, so its weight at the Fermi level can be too high.", "These states are calculated without spin–orbit coupling, which would split Ba 5p."], "structure": {"cell": {"a": 5.171, "b": 26.451, "c": 5.544}, "sites": [["Ba", "2a", 0, 0, 0], ["Ba", "4i", 0, 0.2046, 0], ["Ba", "4i", 0, 0.4094, 0], ["Ba", "4j", 0, 0.112, 0.5], ["Ge", "2c", 0.5, 0, 0.5], ["Ge", "4j", 0, 0.2825, 0.5], ["N", "4i", 0, 0.1095, 0]], "relaxed_in": "r²SCAN", "starting_structure": "a guess, made by putting other elements into a known structure and scaling its cell"}, "values": {"filled_shells": {"Ba 5p": {"electrons_per_atom": 6.0, "centre_eV": -13.56, "lower_mark_eV": -14.4, "upper_mark_eV": -12.5}, "Ge 4s": {"electrons_per_atom": 1.7, "centre_eV": -7.24, "lower_mark_eV": -8.4, "upper_mark_eV": -6.4}, "Ge 4p": {"electrons_per_atom": 3.6, "centre_eV": -1.01, "lower_mark_eV": -2.1, "upper_mark_eV": -0.3}, "N 2p": {"electrons_per_atom": 4.7, "centre_eV": -1.37, "lower_mark_eV": -2.1, "upper_mark_eV": -0.6}}, "states_at_the_fermi_level_per_eV_per_atom": 0.16, "mean_states_per_eV_per_atom_in_ranges_from_the_fermi_level": {"−1.5 to 0 eV": 0.95, "−0.3 to 0 eV": 0.36, "0 to 0.3 eV": 0.16, "0 to 1.5 eV": 0.32}, "shares_at_the_fermi_level_percent": {"Ge 4p": 53, "Ba 5d": 32, "N 2p": 4, "Ge 4s": 4, "the rest": 8}, "states_at_the_fermi_level_per_eV_per_atom_of_its_element": {"Ba 5d": 0.085, "Ge 4s": 0.023, "Ge 4p": 0.33, "N 2p": 0.035}}, "ground_state": {"method": "r²SCAN", "program": "our DFT code", "energy_above_hull_meV_per_atom": 111, "magnetic_order": "none"}, "notes_on_the_results": {"notes": ["Within 1.5 eV of the Fermi level the density of states, per eV and atom and averaged over about 0.1 eV, is highest (1.61) at −0.65 eV. It stays above half of that from −1.33 to −0.33 eV. Within 1.5 eV of the Fermi level it is lowest (0.077) at +0.50 eV."]}, "run_times": {"this_property": ["Our DFT code, r²SCAN single point with density of states, 2 runs (12 atoms, 7×7×7 k-mesh, 2,028-point k-mesh for the density of states): 84 s each on 16 vCPUs (AMD EPYC).", "Of these, the runs added for the analysis of the shells (methods run: r²SCAN) used 22 vCPU-minutes.", "Of these, the runs added for the analysis of the Fermi level (methods run: r²SCAN) used 22 vCPU-minutes.", "A calculation may also rest on runs that weren't added for it."]}}